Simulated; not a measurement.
{"material": "Ia-3 Sc₂O₃(100) on Fm-3m SrO(100)", "family": "junctions of semiconductors and insulators", "design": {"substrate": "SrO", "film": "Sc2O3", "fit": 1}, "method": "One abrupt interface between two stoichiometric slabs in vacuum, at 0 K, with the film strained to the substrate. Indices are on the axes of each space group's standard setting. Each crystal was relaxed beforehand in r²SCAN+rVV10 in VASP. The learned potential PET-MAD ranked its faces and endings, and with D3 chose the arrangement, and but for magnetic metals and some other magnets set the film's thinning and inner displacements and each slab's far face, which DFT holds as they are. r²SCAN+rVV10 in our DFT code (PAW, 480 eV, dipole correction) relaxed up to 6 Å on each side of the interface, and the same atoms of each slab alone, for up to three pairs of endings. The values are those of the pair with the highest work of separation less the cost of its two cuts, which is the potential's less what the bare slabs gain in DFT. Band edges are those of the unstrained bulk crystals in HSE06, plus any spin–orbit shift from r²SCAN in VASP, lined up by the atoms' potentials in each slab's middle, and followed to the interface along any field there.", "check_against_measurements": {"summary": "The valence offsets were compared with published measurements on 103 pairs, whatever face was measured, and the conduction offsets on 40, many of them derived from measured gaps. They were 0.91 and 0.93 eV off (root mean square). Half of the valence offsets were within 0.38 eV, but 19 missed by over 1 eV, and the worst by 3.9 eV. Sorted afterwards, those with a face that is said to be made neutral by a partly filled plane, or with a warning of a field, did no better than predicting no change, and those with a gap of over 6 eV were about 1.2 eV off. The work and the dipole are unchecked. About a fifth of the library was added after this comparison: most of its magnets, ordered alloys and semimetals, every crystal of over 24 atoms, and those with Pr, Nd or a noble gas.", "properties": {"valence offset": {"bar": "missed, with a mean error in a change of 0.92 eV, against a bar of 0.35 and 1.76 for predicting no change", "least_change_taken_as_resolved": "0.95 eV"}, "conduction offset": {"bar": "missed, with a mean error in a change of 0.70 eV, against a bar of 0.35 and 1.42 for predicting no change", "least_change_taken_as_resolved": "0.95 eV"}}}, "known_limit": "Our DFT code often warns that a k-mesh, which is shifted off Γ, lacks the crystal's symmetry. For 107 bulk crystals with that warning, the HSE06 gaps were within 0.1 eV of VASP's. Its effect on the slabs is untested.", "warnings": ["Only those faces of Sc₂O₃ that have small cells were tried, so it may have one of lower energy.", "Nothing tests how far the two crystals would react in time, or whether this interface could be grown. Other faces, endings or oxygen contents can give very different values."], "caution": "Some of these results are doubtful; see the notes after them.", "substrate": {"formula": "SrO", "space_group": "Fm-3m", "lattice_lengths_A": [5.149, 5.149, 5.149], "face": "(100)", "cells_in_the_ending": 1, "outer_planes_before_relaxing": "SrO, SrO at 2.6 Å", "on_the_relaxed_bare_face": "each element's outermost atom lies at a depth of 0.0 Å for Sr and 0.1 Å for O", "hse06_gap_eV": 4.77, "r2scan_rvv10_gap_without_spin_orbit_coupling_eV": 3.75, "spin_orbit_coupling_included": true, "bare_ionisation_energy_eV": 4.81, "bare_electron_affinity_eV": 0.04}, "film": {"formula": "Sc2O3", "space_group": "Ia-3", "lattice_lengths_A": [9.841, 9.841, 9.841], "face": "(100)", "cells_in_the_ending": 1, "outer_planes_before_relaxing": "O, Sc₂ at 1.2 Å, Sc₂ at 1.5 Å, O₇ at 2.3 Å (the cut goes through a plane of O₈, and leaves it partly filled, with O)", "on_the_relaxed_bare_face": "each element's outermost atom lies at a depth of 0.0 Å for O and 1.2 Å for Sc", "note": "The lattice lengths are the unstrained crystal's, and the bare levels the strained film's.", "hse06_gap_eV": 5.69, "r2scan_rvv10_gap_without_spin_orbit_coupling_eV": 4.42, "spin_orbit_coupling_included": false, "bare_ionisation_energy_eV": 6.72, "bare_electron_affinity_eV": 1.03}, "fit": "1 cell of Sc₂O₃(100) on 8 of SrO(100), with [010] along [001], in 106.0 Å² and 272 atoms; the film is strained by +4.6% and +4.6% in the plane and −4.2% along its normal", "values": {"valence_offset_eV": -0.96, "conduction_offset_eV": -0.05, "work_of_separation_J_per_m2": 1.65, "shortest_distance_across_A": 1.96, "interface_dipole_eV": 0.95, "alignment": "between types I and II, as the two conduction edges are nearly level"}, "standard_errors": {}, "definitions": {"valence_offset_eV": "The film's valence edge less the substrate's.", "conduction_offset_eV": "The film's conduction edge less the substrate's.", "work_of_separation_J_per_m2": "The energy to part the interface into two relaxed slabs, with the film still strained.", "shortest_distance_across_A": "The shortest distance between an atom of the substrate and one of the film.", "interface_dipole_eV": "How far joining raises the film's levels against the substrate's, from where a common vacuum level puts them."}, "search": ["the learned potential PET-MAD, with D3's dispersion, relaxed 32 placings of 2 pairs of endings, and has a work of separation of 1.74 J/m² for this one", "SrO ends, before relaxing and in one cell of its face, in SrO, SrO at 2.6 Å", "Sc₂O₃ ends, before relaxing and in one cell of its face, in O, Sc₂ at 1.2 Å, Sc₂ at 1.5 Å, O₇ at 2.3 Å (the cut goes through a plane of O₈, and leaves it partly filled, with O)"], "other_endings": ["in the same DFT with Sc₂O₃ ending in O₂, Sc₂ at 1.2 Å, Sc₂ at 1.5 Å, O₆ at 2.3 Å (the cut goes through a plane of O₈, and leaves it partly filled, with O₂), which ranks 0.55 J/m² behind: valence offset −1.25 eV, conduction offset −0.34 eV, dipole +1.93 eV and work of separation 1.00 J/m², with a bare ionisation energy of 7.99 eV for Sc₂O₃ and Sc–O nearest across (its joined cell's furthest atom, of O, moved 0.74 Å)"], "bonding": "shortest distance across 1.96 Å (Sc–O, the film's atom first); contacts within 1.17 times their covalent radii and 0.7 Å of both atoms' shortest: Sc–O 3.8 per nm² at 1.96–2.03 Å, O–Sr 8.5 per nm² at 2.37–3.00 Å", "structure": {"cell_A": [[7.282, 7.282, 0.0], [-7.282, 7.282, 0.0], [0.0, 0.0, 50.4]], "symbols": "Sr O Sr O Sr O Sr O Sr O Sr O Sr O Sr O Sr O Sr O Sr O Sr O Sr O Sr O Sr O Sr O Sr O Sr O Sr O Sr O Sr O Sr O Sr O Sr O Sr O Sr O Sr O Sr O Sr O Sr O Sr O Sr O Sr O Sr O Sr O Sr O Sr O Sr O Sr O Sr O Sr O Sr O Sr O Sr O Sr O Sr O Sr O Sr O Sr O Sr O Sr O Sr O Sr O Sr O Sr O Sr O O Sc Sc Sc Sc O O O O O O O O O O O Sc Sc Sc Sc Sc Sc Sc Sc O O O O O O O O O O O O Sc Sc Sc Sc Sc Sc Sc Sc O O O O O O O O O O O O Sc Sc Sc Sc Sc Sc Sc Sc O O O O O O O O O O O O Sc Sc Sc Sc Sc Sc Sc Sc O O O O O O O O O O O O Sc Sc Sc Sc Sc Sc Sc Sc O O O O O O O O O O O O Sc Sc Sc Sc Sc Sc Sc Sc O O O O O O O O O O O O Sc Sc Sc Sc Sc Sc Sc Sc O O O O O O O O O O O Sc Sc Sc Sc O", "substrate_atoms": 112, "positions_from_the_learned_potential_A": [[3.64, 10.92, 6.91], [-1.82, 5.46, 6.98], [-1.82, 5.46, 9.46], [3.64, 10.92, 9.46], [-3.64, 3.64, 12.04], [-1.82, 5.46, 12.04], [-1.82, 5.46, 14.62], [-3.64, 3.64, 14.62], [-3.64, 3.64, 17.19], [-1.82, 5.46, 17.19], [-1.83, 5.44, 19.8], [-3.62, 3.63, 19.79], [3.3, 10.79, 22.56], [-1.96, 5.37, 22.52], [-3.64, 7.28, 6.91], [-1.82, 9.1, 6.98], [-1.82, 9.1, 9.46], [-3.64, 7.28, 9.46], [-3.64, 7.28, 12.04], [-1.82, 9.1, 12.04], [-1.82, 9.1, 14.62], [-3.64, 7.28, 14.62], [-3.64, 7.28, 17.19], [-1.82, 9.1, 17.19], [-1.76, 9.11, 19.8], [-3.62, 7.29, 19.76], [-3.76, 7.2, 22.21], [-1.73, 9.07, 22.4], [7.28, 7.28, 6.91], [-5.46, 9.1, 6.98], [1.82, 1.82, 9.46], [7.28, 7.28, 9.46], [0.0, 0.0, 12.04], [-5.46, 9.1, 12.04], [-5.46, 9.1, 14.62], [0.0, 0.0, 14.62], [0.0, 0.0, 17.19], [-5.46, 9.1, 17.19], [1.82, 1.82, 19.78], [0.03, 0.05, 19.78], [0.04, 14.37, 22.49], [-5.43, 9.05, 22.44], [-0.0, 3.64, 6.91], [1.82, 5.46, 6.98], [1.82, 5.46, 9.46], [-0.0, 3.64, 9.46], [0.0, 3.64, 12.04], [1.82, 5.46, 12.04], [1.82, 5.46, 14.62], [0.0, 3.64, 14.62], [0.0, 3.64, 17.19], [1.82, 5.46, 17.19], [1.81, 5.51, 19.74], [-0.01, 3.64, 19.83], [0.1, 3.76, 22.36], [1.85, 5.5, 22.19], [-0.0, 7.28, 6.91], [1.82, 9.1, 6.98], [1.82, 9.1, 9.46], [-0.0, 7.28, 9.46], [0.0, 7.28, 12.04], [1.82, 9.1, 12.04], [1.82, 9.1, 14.62], [0.0, 7.28, 14.62], [0.0, 7.28, 17.19], [1.82, 9.1, 17.19], [1.79, 9.11, 19.74], [-0.05, 7.24, 19.77], [0.24, 7.33, 22.64], [1.76, 9.05, 22.1], [-0.0, 10.92, 6.91], [1.82, 12.74, 6.98], [-5.46, 5.46, 9.46], [-0.0, 10.92, 9.46], [-0.0, 10.92, 12.04], [1.82, 12.74, 12.04], [1.82, 12.74, 14.62], [-0.0, 10.92, 14.62], [-0.0, 10.92, 17.19], [-5.46, 5.46, 17.19], [1.79, 12.69, 19.72], [-0.02, 10.92, 19.69], [0.09, 11.04, 22.66], [-5.45, 5.46, 22.11], [3.64, 3.64, 6.91], [-1.82, 12.74, 6.98], [5.46, 5.46, 9.46], [3.64, 3.64, 9.46], [3.64, 3.64, 12.04], [5.46, 5.46, 12.04], [5.46, 5.46, 14.62], [3.64, 3.64, 14.62], [3.64, 3.64, 17.19], [-1.82, 12.74, 17.19], [-1.77, 12.77, 19.73], [-3.64, 10.89, 19.75], [3.75, 3.9, 22.24], [5.49, 5.58, 22.11], [3.64, 7.28, 6.91], [5.46, 9.1, 6.98], [-1.82, 1.82, 9.46], [3.64, 7.28, 9.46], [3.64, 7.28, 12.04], [5.46, 9.1, 12.04], [5.46, 9.1, 14.62], [3.64, 7.28, 14.62], [3.64, 7.28, 17.19], [-1.82, 1.82, 17.19], [5.45, 9.1, 19.83], [3.65, 7.31, 19.76], [3.6, 7.29, 22.36], [5.48, 9.07, 22.46], [3.68, 5.3, 43.49], [1.68, 9.02, 42.32], [5.19, 5.41, 42.32], [1.87, 12.55, 41.95], [2.21, 5.17, 42.18], [-0.17, 11.97, 41.96], [1.97, 3.25, 41.58], [2.31, 7.37, 41.68], [-3.48, 5.46, 41.66], [-0.02, 8.85, 41.55], [5.53, 7.12, 41.45], [-1.58, 3.06, 41.45], [0.38, 5.42, 41.14], [-5.59, 6.89, 40.93], [3.78, 5.15, 40.84], [2.14, 10.62, 41.29], [3.84, 7.16, 40.17], [0.09, 3.46, 40.54], [-3.61, 6.87, 40.21], [-0.01, 10.61, 40.28], [-3.06, 3.67, 40.46], [-3.97, 10.55, 40.11], [-0.2, 14.26, 40.17], [0.33, 7.17, 40.26], [0.15, 1.53, 39.42], [-1.61, 6.98, 39.46], [3.69, 9.07, 39.44], [-1.87, 10.68, 39.5], [-3.87, 5.35, 39.0], [0.34, 12.36, 39.11], [2.04, 6.81, 39.02], [1.78, 3.74, 38.96], [0.28, 8.99, 38.89], [-1.62, 3.71, 38.87], [5.48, 6.92, 38.78], [-3.8, 8.74, 39.09], [-1.73, 8.86, 38.3], [5.54, 9.02, 38.25], [1.58, 1.89, 37.93], [-1.47, 12.28, 37.92], [2.17, 8.66, 37.94], [-1.99, 5.49, 37.91], [1.89, 5.28, 37.57], [1.89, 12.53, 37.59], [-0.15, 5.17, 36.97], [1.79, 10.5, 36.97], [-5.28, 7.33, 36.97], [3.95, 5.38, 36.97], [4.02, 8.81, 36.82], [-0.23, 1.73, 36.82], [-1.85, 7.4, 36.82], [-1.64, 10.43, 36.82], [0.03, 12.68, 36.41], [1.77, 7.15, 36.41], [-3.51, 5.15, 36.41], [2.02, 3.4, 36.41], [-3.56, 7.1, 35.58], [0.08, 10.74, 35.58], [3.72, 7.09, 35.58], [0.08, 3.46, 35.58], [-3.31, 10.99, 35.58], [3.47, 10.49, 35.58], [-0.17, 6.85, 35.58], [-6.96, 7.34, 35.58], [0.13, 8.8, 34.75], [5.66, 7.04, 34.75], [-3.62, 9.04, 34.75], [-1.87, 3.51, 34.75], [3.41, 5.37, 34.34], [0.38, 5.17, 34.34], [-5.28, 6.79, 34.34], [1.79, 11.04, 34.34], [0.31, 1.74, 34.19], [-1.64, 10.97, 34.19], [-1.84, 6.86, 34.19], [3.49, 8.81, 34.18], [5.54, 8.92, 33.57], [-1.74, 8.92, 33.57], [1.64, 9.18, 33.22], [-1.48, 5.01, 33.22], [-5.12, 8.65, 33.22], [5.28, 5.54, 33.22], [1.9, 12.56, 32.87], [1.9, 5.27, 32.88], [-0.15, 12.45, 32.26], [1.79, 3.22, 32.26], [2.0, 7.33, 32.26], [-3.33, 5.38, 32.26], [-3.26, 8.81, 32.1], [-0.23, 9.02, 32.1], [5.43, 7.4, 32.1], [-1.64, 3.15, 32.1], [0.03, 5.4, 31.7], [-5.51, 7.15, 31.69], [3.77, 5.15, 31.7], [2.02, 10.68, 31.7], [3.72, 7.1, 30.87], [0.08, 3.46, 30.86], [-3.56, 7.09, 30.87], [0.08, 10.74, 30.87], [-3.31, 3.7, 30.86], [-3.81, 10.49, 30.87], [-0.17, 14.13, 30.86], [0.33, 7.34, 30.87], [0.13, 1.51, 30.03], [-1.62, 7.04, 30.03], [3.66, 9.04, 30.04], [-1.87, 10.79, 30.03], [-3.87, 5.37, 29.63], [0.38, 12.46, 29.63], [2.0, 6.79, 29.63], [1.79, 3.76, 29.63], [0.31, 9.02, 29.47], [-1.64, 3.69, 29.47], [5.44, 6.86, 29.47], [-3.79, 8.81, 29.47], [-1.79, 8.94, 28.85], [5.59, 8.97, 28.89], [1.72, 1.88, 28.44], [-1.48, 12.26, 28.52], [2.17, 8.71, 28.59], [-2.05, 5.58, 28.54], [1.91, 5.36, 28.17], [1.86, 12.44, 28.25], [-0.16, 5.35, 27.72], [1.76, 10.46, 27.56], [-5.53, 7.16, 27.84], [4.01, 5.45, 27.38], [4.07, 8.89, 27.43], [-0.18, 1.93, 27.33], [-1.92, 7.4, 27.37], [-1.65, 10.41, 27.41], [-0.03, 12.59, 27.04], [1.84, 7.27, 27.03], [-3.59, 5.21, 26.93], [1.86, 4.07, 26.59], [-3.91, 7.22, 26.46], [0.1, 10.74, 26.03], [3.84, 7.32, 26.27], [-0.04, 3.83, 26.25], [-3.33, 10.95, 26.28], [3.18, 10.47, 26.04], [-0.09, 7.11, 26.4], [-7.12, 7.22, 26.43], [-0.18, 8.67, 25.18], [5.73, 7.3, 25.36], [-4.22, 9.16, 26.74], [-2.27, 3.64, 25.15], [-0.27, 5.66, 25.0], [-5.71, 7.3, 25.07], [1.74, 11.03, 24.83], [0.14, 2.65, 24.59], [-1.36, 11.06, 24.77], [-2.95, 7.33, 24.61], [3.52, 8.65, 24.77], [-1.78, 1.8, 24.44], [-1.95, 9.17, 24.34], [-2.12, 5.5, 24.47], [-5.34, 9.17, 24.48], [-3.73, 10.28, 24.42]], "relaxed_positions_A": [[3.64, 10.92, 6.91], [-1.82, 5.46, 6.98], [-1.82, 5.46, 9.46], [3.64, 10.92, 9.46], [-3.64, 3.64, 12.04], [-1.82, 5.46, 12.04], [-1.82, 5.46, 14.62], [-3.64, 3.64, 14.62], [-3.64, 3.64, 17.19], [-1.82, 5.46, 17.19], [-1.84, 5.44, 19.78], [-3.62, 3.62, 19.81], [3.3, 10.79, 22.53], [-1.96, 5.36, 22.53], [-3.64, 7.28, 6.91], [-1.82, 9.1, 6.98], [-1.82, 9.1, 9.46], [-3.64, 7.28, 9.46], [-3.64, 7.28, 12.04], [-1.82, 9.1, 12.04], [-1.82, 9.1, 14.62], [-3.64, 7.28, 14.62], [-3.64, 7.28, 17.19], [-1.82, 9.1, 17.19], [-1.76, 9.11, 19.79], [-3.62, 7.29, 19.76], [-3.75, 7.2, 22.2], [-1.74, 9.07, 22.39], [7.28, 7.28, 6.91], [-5.46, 9.1, 6.98], [1.82, 1.82, 9.46], [7.28, 7.28, 9.46], [0.0, 0.0, 12.04], [-5.46, 9.1, 12.04], [-5.46, 9.1, 14.62], [0.0, 0.0, 14.62], [0.0, 0.0, 17.19], [-5.46, 9.1, 17.19], [1.82, 1.83, 19.76], [0.03, 0.04, 19.8], [0.03, 14.38, 22.44], [-5.43, 9.05, 22.43], [-0.0, 3.64, 6.91], [1.82, 5.46, 6.98], [1.82, 5.46, 9.46], [-0.0, 3.64, 9.46], [0.0, 3.64, 12.04], [1.82, 5.46, 12.04], [1.82, 5.46, 14.62], [0.0, 3.64, 14.62], [0.0, 3.64, 17.19], [1.82, 5.46, 17.19], [1.82, 5.51, 19.73], [-0.01, 3.64, 19.83], [0.09, 3.76, 22.35], [1.86, 5.5, 22.18], [-0.0, 7.28, 6.91], [1.82, 9.1, 6.98], [1.82, 9.1, 9.46], [-0.0, 7.28, 9.46], [0.0, 7.28, 12.04], [1.82, 9.1, 12.04], [1.82, 9.1, 14.62], [0.0, 7.28, 14.62], [0.0, 7.28, 17.19], [1.82, 9.1, 17.19], [1.79, 9.11, 19.73], [-0.05, 7.23, 19.81], [0.22, 7.32, 22.59], [1.75, 9.05, 22.1], [-0.0, 10.92, 6.91], [1.82, 12.74, 6.98], [-5.46, 5.46, 9.46], [-0.0, 10.92, 9.46], [0.0, 10.92, 12.04], [1.82, 12.74, 12.04], [1.82, 12.74, 14.62], [0.0, 10.92, 14.62], [0.0, 10.92, 17.19], [-5.46, 5.46, 17.19], [1.79, 12.69, 19.71], [-0.02, 10.92, 19.72], [0.08, 11.03, 22.62], [-5.46, 5.46, 22.1], [3.64, 3.64, 6.91], [-1.82, 12.74, 6.98], [5.46, 5.46, 9.46], [3.64, 3.64, 9.46], [3.64, 3.64, 12.04], [5.46, 5.46, 12.04], [5.46, 5.46, 14.62], [3.64, 3.64, 14.62], [3.64, 3.64, 17.19], [-1.82, 12.74, 17.19], [-1.78, 12.77, 19.72], [-3.64, 10.9, 19.75], [3.75, 3.89, 22.24], [5.48, 5.58, 22.11], [3.64, 7.28, 6.91], [5.46, 9.1, 6.98], [-1.82, 1.82, 9.46], [3.64, 7.28, 9.46], [3.64, 7.28, 12.04], [5.46, 9.1, 12.04], [5.46, 9.1, 14.62], [3.64, 7.28, 14.62], [3.64, 7.28, 17.19], [-1.82, 1.82, 17.19], [5.45, 9.1, 19.81], [3.65, 7.31, 19.77], [3.6, 7.29, 22.35], [5.48, 9.07, 22.46], [3.67, 5.31, 43.5], [1.68, 9.02, 42.34], [5.19, 5.41, 42.34], [1.87, 12.55, 41.96], [2.21, 5.17, 42.19], [-0.17, 11.97, 41.98], [1.97, 3.25, 41.6], [2.31, 7.37, 41.69], [-3.49, 5.46, 41.67], [-0.02, 8.85, 41.56], [5.52, 7.12, 41.47], [-1.58, 3.07, 41.47], [0.38, 5.42, 41.15], [-5.59, 6.89, 40.94], [3.78, 5.15, 40.85], [2.13, 10.62, 41.3], [3.84, 7.16, 40.19], [0.09, 3.46, 40.56], [-3.61, 6.88, 40.22], [-0.02, 10.61, 40.3], [-3.06, 3.67, 40.48], [-3.97, 10.55, 40.13], [-0.2, 14.26, 40.18], [0.33, 7.18, 40.27], [0.15, 1.53, 39.43], [-1.61, 6.98, 39.47], [3.69, 9.07, 39.45], [-1.87, 10.68, 39.51], [-3.87, 5.35, 39.02], [0.34, 12.36, 39.13], [2.04, 6.81, 39.04], [1.78, 3.74, 38.97], [0.28, 8.99, 38.9], [-1.63, 3.72, 38.89], [5.48, 6.92, 38.79], [-3.8, 8.75, 39.11], [-1.74, 8.86, 38.31], [5.54, 9.02, 38.27], [1.58, 1.89, 37.94], [-1.47, 12.28, 37.93], [2.16, 8.66, 37.95], [-2.0, 5.49, 37.92], [1.89, 5.29, 37.58], [1.89, 12.53, 37.6], [-0.16, 5.17, 36.99], [1.79, 10.5, 36.98], [-5.29, 7.33, 36.98], [3.95, 5.38, 36.98], [4.02, 8.82, 36.83], [-0.23, 1.74, 36.83], [-1.85, 7.4, 36.83], [-1.64, 10.43, 36.83], [0.02, 12.68, 36.42], [1.77, 7.15, 36.42], [-3.51, 5.15, 36.42], [2.02, 3.4, 36.42], [-3.57, 7.1, 35.59], [0.07, 10.74, 35.59], [3.72, 7.1, 35.59], [0.08, 3.46, 35.59], [-3.32, 10.99, 35.59], [3.47, 10.49, 35.59], [-0.18, 6.85, 35.59], [-6.96, 7.35, 35.59], [0.13, 8.8, 34.76], [5.66, 7.04, 34.76], [-3.62, 9.04, 34.76], [-1.87, 3.51, 34.76], [3.41, 5.38, 34.35], [0.38, 5.18, 34.35], [-5.28, 6.79, 34.35], [1.79, 11.04, 34.35], [0.3, 1.74, 34.2], [-1.65, 10.97, 34.2], [-1.85, 6.86, 34.2], [3.49, 8.81, 34.2], [5.54, 8.92, 33.58], [-1.75, 8.92, 33.58], [1.63, 9.18, 33.24], [-1.48, 5.02, 33.24], [-5.13, 8.65, 33.24], [5.28, 5.54, 33.24], [1.9, 12.56, 32.89], [1.9, 5.28, 32.89], [-0.16, 12.45, 32.27], [1.79, 3.22, 32.27], [2.0, 7.33, 32.27], [-3.34, 5.38, 32.27], [-3.26, 8.82, 32.12], [-0.23, 9.02, 32.12], [5.43, 7.4, 32.12], [-1.64, 3.15, 32.12], [0.02, 5.4, 31.71], [-5.51, 7.15, 31.71], [3.77, 5.15, 31.71], [2.02, 10.69, 31.71], [3.72, 7.1, 30.88], [0.07, 3.46, 30.88], [-3.56, 7.1, 30.88], [0.08, 10.74, 30.88], [-3.32, 3.71, 30.88], [-3.82, 10.49, 30.88], [-0.18, 14.13, 30.88], [0.33, 7.35, 30.88], [0.13, 1.52, 30.05], [-1.62, 7.04, 30.05], [3.66, 9.04, 30.05], [-1.87, 10.79, 30.05], [-3.87, 5.38, 29.64], [0.38, 12.46, 29.64], [2.0, 6.79, 29.64], [1.79, 3.76, 29.64], [0.3, 9.02, 29.49], [-1.65, 3.69, 29.49], [5.44, 6.86, 29.49], [-3.8, 8.81, 29.49], [-1.79, 8.95, 28.85], [5.59, 8.97, 28.89], [1.73, 1.9, 28.43], [-1.47, 12.26, 28.51], [2.18, 8.7, 28.59], [-2.05, 5.59, 28.54], [1.91, 5.36, 28.17], [1.85, 12.45, 28.25], [-0.16, 5.34, 27.73], [1.76, 10.46, 27.57], [-5.53, 7.17, 27.86], [4.0, 5.45, 27.4], [4.06, 8.87, 27.44], [-0.18, 1.93, 27.34], [-1.92, 7.4, 27.39], [-1.63, 10.42, 27.42], [-0.02, 12.6, 27.06], [1.84, 7.26, 27.04], [-3.59, 5.22, 26.95], [1.86, 4.03, 26.61], [-3.91, 7.23, 26.46], [0.11, 10.73, 26.02], [3.84, 7.32, 26.26], [-0.05, 3.83, 26.25], [-3.32, 10.95, 26.29], [3.19, 10.47, 26.05], [-0.09, 7.1, 26.4], [-7.12, 7.22, 26.44], [-0.19, 8.69, 25.22], [5.73, 7.32, 25.39], [-4.18, 9.16, 26.78], [-2.25, 3.64, 25.19], [-0.26, 5.67, 25.0], [-5.68, 7.31, 25.1], [1.76, 11.03, 24.84], [0.14, 2.64, 24.58], [-1.37, 11.07, 24.77], [-2.94, 7.33, 24.62], [3.52, 8.66, 24.78], [-1.78, 1.8, 24.44], [-1.95, 9.17, 24.34], [-2.12, 5.5, 24.47], [-5.34, 9.16, 24.46], [-3.73, 10.27, 24.42]], "largest_force_eV_per_A": 0.037}, "notes_on_the_results": {"warnings": ["In the slab of Sc₂O₃, the elements' potentials have shifted from the bulk's by amounts that differ by 0.34 eV, and their mean places its edges.", "Sc₂O₃'s bare levels, and so the dipole, are those of its partly filled plane, and may be far from a real surface's. So may the line-up, where the crystals hardly bond.", "The joined cell has rearranged, moving an atom of O in Sc₂O₃ by 2.3 Å, and another search could end elsewhere."]}, "run_times": ["structure search with the learned potential PET-MAD and D3 (272 atoms): 692 s on 16 vCPUs (AMD EPYC).", "r²SCAN+rVV10 potentials and edges of a bulk crystal in our DFT code, 2 runs (2 to 40 atoms): 6 to 10 s each on 16 vCPUs (Intel Xeon).", "HSE06 band edges of a bulk crystal in our DFT code (2 atoms): 6 s on 16 vCPUs (Intel Xeon).", "HSE06 band edges of a bulk crystal in our DFT code (40 atoms): 41 s on 60 vCPUs (AMD EPYC).", "r²SCAN+rVV10 relaxation of a slab in our DFT code, 5 runs (112 to 272 atoms): 46 to 1,206 s each on 16 vCPUs (AMD EPYC).", "r²SCAN+rVV10 single point of a slab in our DFT code, 5 runs (112 to 272 atoms): 20 to 326 s each on 16 vCPUs (AMD EPYC, Intel Xeon)."]}